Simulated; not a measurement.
{"material": "Fm-3m NaBr(100) on P-4m2 AlInAs₂(001) [zincblende (100)]", "family": "junctions of semiconductors and insulators", "design": {"substrate": "AlInAs2", "film": "NaBr", "fit": 1}, "method": "One abrupt interface between two stoichiometric slabs in vacuum, at 0 K, with the film strained to the substrate. Indices are on the axes of each space group's standard setting. Each crystal was relaxed beforehand in r²SCAN+rVV10 in VASP. The learned potential PET-MAD ranked its faces and endings, and with D3 chose the arrangement, and but for magnetic metals and some other magnets set the film's thinning and inner displacements and each slab's far face, which DFT holds as they are. r²SCAN+rVV10 in our DFT code (PAW, 480 eV, dipole correction) relaxed up to 6 Å on each side of the interface, and the same atoms of each slab alone, for up to three pairs of endings. The values are those of the pair with the highest work of separation less the cost of its two cuts, which is the potential's less what the bare slabs gain in DFT. Band edges are those of the unstrained bulk crystals in HSE06, plus any spin–orbit shift from r²SCAN in VASP, lined up by the atoms' potentials in each slab's middle, and followed to the interface along any field there.", "check_against_measurements": {"summary": "The valence offsets were compared with published measurements on 103 pairs, whatever face was measured, and the conduction offsets on 40, many of them derived from measured gaps. They were 0.91 and 0.93 eV off (root mean square). Half of the valence offsets were within 0.38 eV, but 19 missed by over 1 eV, and the worst by 3.9 eV. Sorted afterwards, those with a face that is said to be made neutral by a partly filled plane, or with a warning of a field, did no better than predicting no change, and those with a gap of over 6 eV were about 1.2 eV off. The work and the dipole are unchecked. About a fifth of the library was added after this comparison: most of its magnets, ordered alloys and semimetals, every crystal of over 24 atoms, and those with Pr, Nd or a noble gas.", "properties": {"valence offset": {"bar": "missed, with a mean error in a change of 0.92 eV, against a bar of 0.35 and 1.76 for predicting no change", "least_change_taken_as_resolved": "0.95 eV"}, "conduction offset": {"bar": "missed, with a mean error in a change of 0.70 eV, against a bar of 0.35 and 1.42 for predicting no change", "least_change_taken_as_resolved": "0.95 eV"}}}, "warnings": ["Under this face, AlInAs₂'s ordered cell has planes with unlike shares of In and Al, where a random alloy's are alike. So its bare levels and the values belong to this ordering and ending, and needn't be the alloy's.", "AlInAs₂ is a small ordered cell, which stands for a crystal whose mixed atoms are usually disordered. Its gap and band edges may differ from a random one's by a few tenths of an eV.", "Nothing tests how far the two crystals would react in time, or whether this interface could be grown. Other faces, endings or oxygen contents can give very different values."], "caution": "Some of these results are doubtful; see the notes after them.", "substrate": {"formula": "AlInAs2", "space_group": "P-4m2", "lattice_lengths_A": [4.14, 4.14, 5.898], "face": "(001)", "cells_in_the_ending": 2, "outer_planes_before_relaxing": "In, As₂ at 1.6 Å, Al₂ at 2.9 Å", "on_the_relaxed_bare_face": "each element's outermost atom lies at a depth of 0.0 Å for In, 0.3 Å for As and 1.7 Å for Al", "hse06_gap_eV": 1.4, "r2scan_rvv10_gap_without_spin_orbit_coupling_eV": 1.22, "spin_orbit_coupling_included": true, "bare_ionisation_energy_eV": 4.91, "bare_electron_affinity_eV": 3.51}, "film": {"formula": "NaBr", "space_group": "Fm-3m", "lattice_lengths_A": [5.89, 5.89, 5.89], "face": "(100)", "cells_in_the_ending": 1, "outer_planes_before_relaxing": "NaBr, NaBr at 2.9 Å", "on_the_relaxed_bare_face": "each element's outermost atom lies at a depth of 0.0 Å for Br and 0.1 Å for Na", "note": "The lattice lengths are the unstrained crystal's, and the bare levels the strained film's.", "hse06_gap_eV": 5.34, "r2scan_rvv10_gap_without_spin_orbit_coupling_eV": 5.01, "spin_orbit_coupling_included": true, "bare_ionisation_energy_eV": 6.87, "bare_electron_affinity_eV": 1.54}, "fit": "2 cells of NaBr(100) on 2 of AlInAs₂(001), with [010] along [110], in 34.3 Å² and 60 atoms; the film is strained by −0.6% and −0.6% in the plane and +0.5% along its normal", "values": {"valence_offset_eV": -2.98, "conduction_offset_eV": 0.96, "work_of_separation_J_per_m2": 0.48, "shortest_distance_across_A": 3.05, "interface_dipole_eV": -1.01, "alignment": "straddling (type I), with the lower conduction edge in AlInAs₂ and the higher valence edge in AlInAs₂"}, "standard_errors": {}, "definitions": {"valence_offset_eV": "The film's valence edge less the substrate's.", "conduction_offset_eV": "The film's conduction edge less the substrate's.", "work_of_separation_J_per_m2": "The energy to part the interface into two relaxed slabs, with the film still strained.", "shortest_distance_across_A": "The shortest distance between an atom of the substrate and one of the film.", "interface_dipole_eV": "How far joining raises the film's levels against the substrate's, from where a common vacuum level puts them."}, "search": ["the learned potential PET-MAD, with D3's dispersion, relaxed 32 placings, and has a work of separation of 0.57 J/m² for this one", "AlInAs₂(001) is made neutral by a partly filled outer plane, and ends, before relaxing and in 2 cells of its face, in In, As₂ at 1.6 Å, Al₂ at 2.9 Å", "NaBr ends, before relaxing and in one cell of its face, in NaBr, NaBr at 2.9 Å", "AlInAs₂'s indices are on its ordered cell's axes, and its (001) is the (100) face of its parent zincblende"], "other_endings": [], "bonding": "shortest distance across 3.05 Å (Na–As, the film's atom first); contacts within 1.17 times their covalent radii and 0.7 Å of both atoms' shortest: Na–As 5.8 per nm² at 3.05 Å, Na–In 5.8 per nm² at 3.40–3.41 Å", "structure": {"cell_A": [[4.14, 4.14, 0.0], [-4.14, 4.14, 0.0], [0.0, 0.0, 56.0]], "symbols": "In As As Al Al As As In In As As Al Al As As In In As As Al Al As As In In As As Al Al As As In Na Br Na Br Na Br Na Br Na Br Na Br Na Br Na Br Na Br Na Br Na Br Na Br Na Br Na Br", "substrate_atoms": 32, "positions_from_the_learned_potential_A": [[-0.0, 0.01, 7.23], [0.0, 5.82, 7.43], [-0.0, 2.47, 7.43], [-2.07, 6.21, 8.86], [2.07, 6.21, 8.86], [2.09, 4.14, 10.23], [-2.09, 4.14, 10.23], [0.0, 0.0, 11.83], [0.0, 4.14, 11.83], [0.0, 6.21, 13.43], [0.0, 2.07, 13.43], [2.07, 2.07, 14.78], [2.07, 6.21, 14.78], [2.07, 4.14, 16.13], [-2.07, 4.14, 16.13], [0.0, 0.0, 17.73], [0.0, 4.14, 17.73], [0.0, 6.21, 19.33], [0.0, 2.07, 19.33], [2.07, 2.07, 20.68], [2.07, 6.21, 20.68], [2.07, 4.14, 22.03], [-2.07, 4.14, 22.03], [0.0, 0.0, 23.63], [0.0, 4.14, 23.63], [-0.0, 6.19, 25.22], [-0.0, 2.09, 25.22], [2.07, 2.07, 26.59], [2.07, 6.21, 26.59], [2.44, 4.14, 27.98], [-2.45, 4.14, 27.98], [-0.0, 4.14, 28.49], [2.06, 4.15, 48.63], [-0.01, 6.21, 48.77], [-0.01, 6.22, 45.77], [2.06, 4.15, 45.73], [2.05, 4.15, 42.79], [-0.02, 6.22, 42.79], [-0.02, 6.22, 39.83], [2.05, 4.15, 39.83], [2.05, 4.15, 36.87], [-0.02, 6.22, 36.87], [-0.02, 6.16, 33.95], [2.11, 4.15, 33.89], [2.29, 4.14, 31.0], [-0.01, 6.04, 30.94], [-2.08, 4.15, 48.63], [-0.01, 2.07, 48.77], [-0.01, 2.08, 45.77], [-2.08, 4.15, 45.73], [-2.08, 4.15, 42.79], [-0.02, 2.08, 42.79], [-0.02, 2.08, 39.83], [-2.08, 4.15, 39.83], [-2.08, 4.15, 36.87], [-0.02, 2.08, 36.87], [-0.01, 2.14, 33.95], [-2.14, 4.15, 33.89], [-2.29, 4.15, 31.0], [-0.01, 2.25, 30.94]], "relaxed_positions_A": [[-0.0, 0.01, 7.23], [0.0, 5.82, 7.43], [-0.0, 2.47, 7.43], [-2.07, 6.21, 8.86], [2.07, 6.21, 8.86], [2.09, 4.14, 10.23], [-2.09, 4.14, 10.23], [0.0, 0.0, 11.83], [0.0, 4.14, 11.83], [0.0, 6.21, 13.43], [0.0, 2.07, 13.43], [2.07, 2.07, 14.78], [2.07, 6.21, 14.78], [2.07, 4.14, 16.13], [-2.07, 4.14, 16.13], [0.0, 0.0, 17.73], [0.0, 4.14, 17.73], [0.0, 6.21, 19.33], [0.0, 2.07, 19.33], [2.07, 2.07, 20.68], [2.07, 6.21, 20.68], [2.07, 4.14, 22.03], [-2.07, 4.14, 22.03], [0.0, 0.0, 23.63], [0.0, 4.14, 23.63], [-0.0, 6.2, 25.22], [-0.0, 2.08, 25.22], [2.07, 2.07, 26.58], [2.07, 6.21, 26.58], [2.44, 4.14, 27.98], [-2.45, 4.14, 27.98], [-0.0, 4.14, 28.49], [2.06, 4.14, 48.68], [-0.01, 6.21, 48.81], [-0.0, 6.22, 45.81], [2.06, 4.14, 45.77], [2.06, 4.15, 42.83], [-0.01, 6.22, 42.83], [-0.01, 6.22, 39.87], [2.06, 4.15, 39.87], [2.06, 4.15, 36.92], [-0.01, 6.22, 36.92], [-0.01, 6.16, 33.96], [2.11, 4.15, 33.96], [2.27, 4.14, 31.02], [-0.01, 6.05, 31.0], [-2.08, 4.14, 48.68], [-0.01, 2.07, 48.81], [-0.0, 2.08, 45.81], [-2.08, 4.14, 45.77], [-2.08, 4.15, 42.83], [-0.01, 2.08, 42.83], [-0.01, 2.08, 39.87], [-2.08, 4.15, 39.87], [-2.08, 4.15, 36.92], [-0.01, 2.08, 36.92], [-0.01, 2.13, 33.96], [-2.13, 4.15, 33.96], [-2.29, 4.14, 31.02], [-0.01, 2.24, 31.0]], "largest_force_eV_per_A": 0.031}, "notes_on_the_results": {"known_limit": "Our DFT code often warns that a k-mesh, which is shifted off Γ, lacks the crystal's symmetry. For 107 bulk crystals with that warning, the HSE06 gaps were within 0.1 eV of VASP's. Its effect on the slabs is untested. ", "warnings": ["AlInAs₂'s bare levels, and so the dipole, are those of its partly filled plane, and may be far from a real surface's. So may the line-up, where the crystals hardly bond.", "Alone, the slab of AlInAs₂ has rearranged, moving an atom of In by 1.2 Å, much as in the joined cell. Its bare levels are that slab's, and the work is measured against it."]}, "run_times": ["structure search with the learned potential PET-MAD and D3 (60 atoms): 135 s on 16 vCPUs (AMD EPYC).", "r²SCAN+rVV10 potentials and edges of a bulk crystal in our DFT code, 2 runs (2 to 4 atoms): 4 s each on 16 vCPUs (AMD EPYC).", "HSE06 band edges of a bulk crystal in our DFT code, 2 runs (2 to 4 atoms): 5 to 7 s each on 16 vCPUs (AMD EPYC).", "r²SCAN+rVV10 relaxation of a slab in our DFT code, 3 runs (28 to 60 atoms): 33 to 145 s each on 16 vCPUs (AMD EPYC).", "r²SCAN+rVV10 single point of a slab in our DFT code, 3 runs (28 to 60 atoms): 16 to 54 s each on 16 vCPUs (AMD EPYC)."]}